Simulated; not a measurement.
{"formula": "Fr2GeB4O9", "space_group": "C2", "property": "Bader charges", "method": {"name": "r²SCAN, with Bader's analysis of the density", "program": "our DFT code", "known_error": "In our tests on over 100 crystals, our DFT code's and VASP's mean charges of an element differed by 0.01 e in the median, and by about 0.3 e at most, in perchlorates, where our DFT code's match a calculation with all the electrons."}, "notes": ["Sites are numbered by element in the order of the structure's list, and are given only where an element's atoms differ by 0.05 e or more.", "A Bader charge is not an oxidation state: in a salt it's usually smaller, and in an alloy it also counts how the atoms share the space.", "Our own script averages the atoms' charges, and gives any maximum of the density on a bond between two like atoms of a non-metal or metalloid to those atoms.", "The values leave out spin–orbit coupling.", "The remaining notes are on the crystal's structure and ground state.", "Nearly all the compounds of Fr from which the hull is built are copies of like elements' compounds, so a missing competing phase is likelier than usual.", "The gap in r²SCAN is typically 20 to 30% too narrow, by our tests."], "values": {"mean_charges_e": {"Fr": 0.92, "Ge": 2.53, "B": 2.42, "O": -1.56}, "charges_of_unlike_sites_e": {"O1": -1.65, "O2": -1.64, "O3": -1.44, "O4": -1.49, "O5": -1.63}, "mean_basin_volumes_Å3": {"Fr": 40.1, "Ge": 7.7, "B": 1.4, "O": 15.9}}, "structure": {"cell": {"a": 9.575, "b": 10.052, "c": 6.835, "beta": 133.55}, "sites": [["Fr", "2a", 0, 0, 0], ["Fr", "2b", 0, 0.2716, 0.5], ["Ge", "2a", 0, 0.5145, 0], ["B", "4c", 0.0587, 0.6744, 0.393], ["B", "4c", 0.218, 0.8131, 0.7973], ["O", "2b", 0, 0.5931, 0.5], ["O", "4c", 0.1064, 0.7583, 0.8333], ["O", "4c", 0.1372, 0.5993, 0.3042], ["O", "4c", 0.1642, 0.4157, 0.0257], ["O", "4c", 0.2165, 0.7702, 0.6074]], "relaxed_in": "r²SCAN", "starting_structure": "a guess, made by putting other elements into another crystal's structure, with its cell estimated from like compounds, by learned potentials and a fit to DFT's volumes"}, "ground_state": {"method": "r²SCAN", "program": "our DFT code", "energy_above_hull_meV_per_atom": 0, "magnetic_order": "none"}, "run_times": {"this_property": ["Our DFT code, r²SCAN single point with Bader charges (16 atoms, 180 k-points): 13 s on 16 vCPUs (AMD EPYC)."]}}